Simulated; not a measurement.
{"series": "Thermal ALD from Ni(CH2CHCH2)Cp and AlI3 and then H2", "what_changes": "the film or its face", "about": "These values are gathered from the members' own records, and the series may have further members that aren't given here. A pair of members is compared in the methods that have both. The methods disagree on it if two put it in opposite orders, each by more than any stated margin, and it's otherwise too close to tell if one is within that margin. Signs are counted likewise. A percentage is null where the mean size is within the margin. Agreement between methods doesn't show that they're right.", "quantities": [{"quantity": "the lowest temperature at which the precursor by itself goes on depositing its metal, or a carbide, nitride, oxide or phosphide of it, in K", "methods_and_checks": ["Our own mean-field simulations of thermal ALD on one face of the film, every 25 °C from 50 to 650 °C, with rate constants from plane-wave DFT: rev-vdW-DF2's structures and vibrations, and each functional's single points. Doses are 10 Pa of the precursor for 2 s and 100 Pa of each co-reactant for 10 s. optB88-vdW is close kin to rev-vdW-DF2, and RPBE has no dispersion, which can give a molecule a false barrier to landing. The model has only the film's own surface and buries free carbon only where a quantity says so, so it can miss the decomposition that ends a real window. It assumes that by-products never return, so that an uphill cycle can run, that a dose of Si or B limits itself, and that just one layer of a compound film can react in a cycle, and mixes freely. It also assumes that H and a co-reactant's own species don't crowd the precursor's, though in DFT's layers they do. Many windows rest on that, so a note gives rev-vdW-DF2's value with shared crowding where it differs. Each cycle has its own list of steps, whose choice can change a carbon-bearing precursor's growth hundreds of times, and decide whether there is any. A full layer can jam, since a step's products need their whole size in it, which can give a false lack of growth. Growth can be very sensitive to those sizes: making one residue 7% smaller cut one cycle's a hundredfold, and giving fragments that differ only in H their own sizes, in place of one, moved some onsets by over 200 K, in several functionals alike. Growth counts as the film's where it's near its composition, the precursor doesn't go on depositing with its residues, and no one foreign solid stays favoured, with over one atom a nm² of its foreign elements on the face, through all the doses (in unlimited growth, the precursor's) of the last cycle, or of most of the last ones where they swing. One usually is after some dose, so a real film may be impure. Growth doesn't count as self-limited where a longer dose of the precursor, or of a co-reactant with Al or Zn, was found to raise the deposit steeply, to several layers. All four functionals put every checked deposition from a halide, a carbonyl or RuO4 too far uphill, by about half of its enthalpy's mean size, so a lack of growth, or etching, may be false even where they agree. This model missed our pass mark against published processes (70% of each outcome right, and temperatures within 50 K, better than guessing their median and 75% in order). So did an earlier version, whose cases guided its changes. It ran at its own doses, on flat faces, and is fitted to no case, but wasn't built blind to any. Growth counted, self-limited or not, at any temperature that the paper tried, unless one foreign solid stayed favoured. The figures are rev-vdW-DF2's. Its new cases are too few for a pass. Of 6 processes that grew the metal, it grew it in 3, but all of those are just old cases with one more dose. In 6 that grew an oxide or a nitride, it grew no metal, but nothing else either. For 7 precursors, its temperatures of decomposition were a mean 219 K from the published ones (42% of the absolute temperature; +162 K with its sign), or 120 K (23%; +40 K) if their carbon can become graphite, against 85 K for guessing their median. Many of the published ones are only upper bounds, and one is disputed. On the old cases, which are no test of the changes, it grew the metal in 19 of the 24 that did (RPBE in 4, and rev-vdW-DF2 in 2 if every adsorbate crowds every other), and wrongly in 3 of the 11 that didn't. It was off by 78 K (16%; +58 K) in 18 lowest reported temperatures of growth, against 47 K for guessing, and by 267 K (50%; +255 K) in 8 of decomposition, or 126 K (24%; +37 K) with graphite, against 86 K. Temperatures outside 50 to 650 °C count as those ends, and without graphite 9 of the 15 precursors didn't decompose below 650 °C. Most of the processes that grew the metal burn the ligands of Ru, Rh or Ir, and none confirms the model's growth from a chloride, or of a silicide or an aluminide. The model also missed our pass mark on published processes for Co, Cu, Ni, Pt, W and four nitrides, with no silicide or aluminide among them. They were listed beforehand, but the model was then changed after runs on closely related cycles, and a few weren't calculated. In rev-vdW-DF2 it grew the metal in 13 of 15 that did (7 if every adsorbate crowds every other, and 4 in RPBE), though two of those were only a Cu precursor's own decomposition. The count stayed at 13 until more of nitrogen's steps were added, which made it 14, but that came after these results had been seen, so the gain is no test. It grew the metal in just 2 of 12 more that had been set aside as poorer tests. It grew a conducting nitride in 2 of 10 that did, and only from 450 °C. Of 28 that gave an oxide, another nitride or nothing, it wrongly grew the conductor in 11 (4 with that crowding), and nothing in 14. With O₂ or O₃ as the only co-reactant, all 12 processes of Co, Cu, Ni and W really gave oxides, but it gave the metal in 7. It was off by a mean 122 K (23% of the absolute temperature; +89 K with its sign) in 11 lowest reported temperatures of growth, most of all on the nitrides, against 79 K for guessing their median. In 11 temperatures of decomposition, many only bounds and none on Cu or Ni, it was off by 264 K (51%; +264 K), or 135 K (26%; +84 K) with graphite, against 66 K. Those figures count as 650 °C the 2 that didn't grow below that, and the 7 that didn't decompose (1 with graphite)."], "members": [{"member": "NiAl(100)", "note": "Any metal from the precursor by itself grows at this compound face's rates, though it would soon cover the face, so such growth may be false. As the precursor lands, a ligand already lets go of much of its hold on the metal, so its binding includes that, and its first barriers aren't those of the whole molecule. Whether a search finds such a form is partly chance, and can make similar precursors' binding differ by over 2 eV. The precursor's carbon has no sink in the model's main runs, so any that stays shuts the face, and limits the growth by assumption. A lack of deposition by the precursor alone, or a window's upper end, is therefore no sign that it's stable. In the other limit, if its carbon can also become graphite with no barrier, which may be too easy, the precursor alone first goes on depositing at 450 °C in rev-vdW-DF2. Only bare C atoms and chains become graphite, so any other fragments can jam the face, and delay that by over 100 K.", "rev-vdW-DF2": 773.0, "optB88-vdW": 798.0}, {"member": "NiAl(110)", "note": "No temperature can be given in rev-vdW-DF2, r²SCAN+rVV10, optB88-vdW and RPBE. The precursor's carbon has no sink in the model's main runs, so any that stays shuts the face, and limits the growth by assumption. A lack of deposition by the precursor alone, or a window's upper end, is therefore no sign that it's stable. In the other limit, if its carbon can also become graphite with no barrier, which may be too easy, the precursor alone first goes on depositing at 400 °C in rev-vdW-DF2. Only bare C atoms and chains become graphite, so any other fragments can jam the face, and delay that by over 100 K."}, {"member": "Ni₂Al₃(10-11)", "note": "No temperature can be given in RPBE. Any metal from the precursor by itself grows at this compound face's rates, though it would soon cover the face, so such growth may be false. The precursor's carbon has no sink in the model's main runs, so any that stays shuts the face, and limits the growth by assumption. A lack of deposition by the precursor alone, or a window's upper end, is therefore no sign that it's stable. Only bare C atoms and chains become graphite, so any other fragments can jam the face, and delay that by over 100 K."}]}, {"quantity": "the lowest temperature at which one dose of the precursor by itself leaves a C atom a nm² in broken ligands, in K", "methods_and_checks": ["Our own mean-field simulations of thermal ALD on one face of the film, every 25 °C from 50 to 650 °C, with rate constants from plane-wave DFT: rev-vdW-DF2's structures and vibrations, and each functional's single points. Doses are 10 Pa of the precursor for 2 s and 100 Pa of each co-reactant for 10 s. optB88-vdW is close kin to rev-vdW-DF2, and RPBE has no dispersion, which can give a molecule a false barrier to landing. The model has only the film's own surface and buries free carbon only where a quantity says so, so it can miss the decomposition that ends a real window. It assumes that by-products never return, so that an uphill cycle can run, that a dose of Si or B limits itself, and that just one layer of a compound film can react in a cycle, and mixes freely. It also assumes that H and a co-reactant's own species don't crowd the precursor's, though in DFT's layers they do. Many windows rest on that, so a note gives rev-vdW-DF2's value with shared crowding where it differs. Each cycle has its own list of steps, whose choice can change a carbon-bearing precursor's growth hundreds of times, and decide whether there is any. A full layer can jam, since a step's products need their whole size in it, which can give a false lack of growth. Growth can be very sensitive to those sizes: making one residue 7% smaller cut one cycle's a hundredfold, and giving fragments that differ only in H their own sizes, in place of one, moved some onsets by over 200 K, in several functionals alike. Growth counts as the film's where it's near its composition, the precursor doesn't go on depositing with its residues, and no one foreign solid stays favoured, with over one atom a nm² of its foreign elements on the face, through all the doses (in unlimited growth, the precursor's) of the last cycle, or of most of the last ones where they swing. One usually is after some dose, so a real film may be impure. Growth doesn't count as self-limited where a longer dose of the precursor, or of a co-reactant with Al or Zn, was found to raise the deposit steeply, to several layers. All four functionals put every checked deposition from a halide, a carbonyl or RuO4 too far uphill, by about half of its enthalpy's mean size, so a lack of growth, or etching, may be false even where they agree. This model missed our pass mark against published processes (70% of each outcome right, and temperatures within 50 K, better than guessing their median and 75% in order). So did an earlier version, whose cases guided its changes. It ran at its own doses, on flat faces, and is fitted to no case, but wasn't built blind to any. Growth counted, self-limited or not, at any temperature that the paper tried, unless one foreign solid stayed favoured. The figures are rev-vdW-DF2's. Its new cases are too few for a pass. Of 6 processes that grew the metal, it grew it in 3, but all of those are just old cases with one more dose. In 6 that grew an oxide or a nitride, it grew no metal, but nothing else either. For 7 precursors, its temperatures of decomposition were a mean 219 K from the published ones (42% of the absolute temperature; +162 K with its sign), or 120 K (23%; +40 K) if their carbon can become graphite, against 85 K for guessing their median. Many of the published ones are only upper bounds, and one is disputed. On the old cases, which are no test of the changes, it grew the metal in 19 of the 24 that did (RPBE in 4, and rev-vdW-DF2 in 2 if every adsorbate crowds every other), and wrongly in 3 of the 11 that didn't. It was off by 78 K (16%; +58 K) in 18 lowest reported temperatures of growth, against 47 K for guessing, and by 267 K (50%; +255 K) in 8 of decomposition, or 126 K (24%; +37 K) with graphite, against 86 K. Temperatures outside 50 to 650 °C count as those ends, and without graphite 9 of the 15 precursors didn't decompose below 650 °C. Most of the processes that grew the metal burn the ligands of Ru, Rh or Ir, and none confirms the model's growth from a chloride, or of a silicide or an aluminide. The model also missed our pass mark on published processes for Co, Cu, Ni, Pt, W and four nitrides, with no silicide or aluminide among them. They were listed beforehand, but the model was then changed after runs on closely related cycles, and a few weren't calculated. In rev-vdW-DF2 it grew the metal in 13 of 15 that did (7 if every adsorbate crowds every other, and 4 in RPBE), though two of those were only a Cu precursor's own decomposition. The count stayed at 13 until more of nitrogen's steps were added, which made it 14, but that came after these results had been seen, so the gain is no test. It grew the metal in just 2 of 12 more that had been set aside as poorer tests. It grew a conducting nitride in 2 of 10 that did, and only from 450 °C. Of 28 that gave an oxide, another nitride or nothing, it wrongly grew the conductor in 11 (4 with that crowding), and nothing in 14. With O₂ or O₃ as the only co-reactant, all 12 processes of Co, Cu, Ni and W really gave oxides, but it gave the metal in 7. It was off by a mean 122 K (23% of the absolute temperature; +89 K with its sign) in 11 lowest reported temperatures of growth, most of all on the nitrides, against 79 K for guessing their median. In 11 temperatures of decomposition, many only bounds and none on Cu or Ni, it was off by 264 K (51%; +264 K), or 135 K (26%; +84 K) with graphite, against 66 K. Those figures count as 650 °C the 2 that didn't grow below that, and the 7 that didn't decompose (1 with graphite)."], "members": [{"member": "NiAl(100)", "note": "Perhaps lower in rev-vdW-DF2, r²SCAN+rVV10, optB88-vdW and RPBE. With shared crowding, 423 K. Any metal from the precursor by itself grows at this compound face's rates, though it would soon cover the face, so such growth may be false. As the precursor lands, a ligand already lets go of much of its hold on the metal, so its binding includes that, and its first barriers aren't those of the whole molecule. Whether a search finds such a form is partly chance, and can make similar precursors' binding differ by over 2 eV. The precursor's carbon has no sink in the model's main runs, so any that stays shuts the face, and limits the growth by assumption. A lack of deposition by the precursor alone, or a window's upper end, is therefore no sign that it's stable. In the other limit, if its carbon can also become graphite with no barrier, which may be too easy, the precursor alone first goes on depositing at 450 °C in rev-vdW-DF2. Only bare C atoms and chains become graphite, so any other fragments can jam the face, and delay that by over 100 K."}, {"member": "NiAl(110)", "note": "None up to 923 K in RPBE. Perhaps lower in r²SCAN+rVV10. The precursor's carbon has no sink in the model's main runs, so any that stays shuts the face, and limits the growth by assumption. A lack of deposition by the precursor alone, or a window's upper end, is therefore no sign that it's stable. In the other limit, if its carbon can also become graphite with no barrier, which may be too easy, the precursor alone first goes on depositing at 400 °C in rev-vdW-DF2. Only bare C atoms and chains become graphite, so any other fragments can jam the face, and delay that by over 100 K.", "rev-vdW-DF2": 423.0, "optB88-vdW": 473.0}, {"member": "Ni₂Al₃(10-11)", "note": "Perhaps lower in rev-vdW-DF2, r²SCAN+rVV10, optB88-vdW and RPBE. Any metal from the precursor by itself grows at this compound face's rates, though it would soon cover the face, so such growth may be false. The precursor's carbon has no sink in the model's main runs, so any that stays shuts the face, and limits the growth by assumption. A lack of deposition by the precursor alone, or a window's upper end, is therefore no sign that it's stable. Only bare C atoms and chains become graphite, so any other fragments can jam the face, and delay that by over 100 K."}]}, {"quantity": "the lowest temperature at which the precursor by itself goes on depositing if its carbon can also become graphite with no barrier, in K", "methods_and_checks": ["Our own mean-field simulations of thermal ALD on one face of the film, every 25 °C from 50 to 650 °C, with rate constants from plane-wave DFT: rev-vdW-DF2's structures and vibrations, and each functional's single points. Doses are 10 Pa of the precursor for 2 s and 100 Pa of each co-reactant for 10 s. optB88-vdW is close kin to rev-vdW-DF2, and RPBE has no dispersion, which can give a molecule a false barrier to landing. The model has only the film's own surface and buries free carbon only where a quantity says so, so it can miss the decomposition that ends a real window. It assumes that by-products never return, so that an uphill cycle can run, that a dose of Si or B limits itself, and that just one layer of a compound film can react in a cycle, and mixes freely. It also assumes that H and a co-reactant's own species don't crowd the precursor's, though in DFT's layers they do. Many windows rest on that, so a note gives rev-vdW-DF2's value with shared crowding where it differs. Each cycle has its own list of steps, whose choice can change a carbon-bearing precursor's growth hundreds of times, and decide whether there is any. A full layer can jam, since a step's products need their whole size in it, which can give a false lack of growth. Growth can be very sensitive to those sizes: making one residue 7% smaller cut one cycle's a hundredfold, and giving fragments that differ only in H their own sizes, in place of one, moved some onsets by over 200 K, in several functionals alike. Growth counts as the film's where it's near its composition, the precursor doesn't go on depositing with its residues, and no one foreign solid stays favoured, with over one atom a nm² of its foreign elements on the face, through all the doses (in unlimited growth, the precursor's) of the last cycle, or of most of the last ones where they swing. One usually is after some dose, so a real film may be impure. Growth doesn't count as self-limited where a longer dose of the precursor, or of a co-reactant with Al or Zn, was found to raise the deposit steeply, to several layers. All four functionals put every checked deposition from a halide, a carbonyl or RuO4 too far uphill, by about half of its enthalpy's mean size, so a lack of growth, or etching, may be false even where they agree. This model missed our pass mark against published processes (70% of each outcome right, and temperatures within 50 K, better than guessing their median and 75% in order). So did an earlier version, whose cases guided its changes. It ran at its own doses, on flat faces, and is fitted to no case, but wasn't built blind to any. Growth counted, self-limited or not, at any temperature that the paper tried, unless one foreign solid stayed favoured. The figures are rev-vdW-DF2's. Its new cases are too few for a pass. Of 6 processes that grew the metal, it grew it in 3, but all of those are just old cases with one more dose. In 6 that grew an oxide or a nitride, it grew no metal, but nothing else either. For 7 precursors, its temperatures of decomposition were a mean 219 K from the published ones (42% of the absolute temperature; +162 K with its sign), or 120 K (23%; +40 K) if their carbon can become graphite, against 85 K for guessing their median. Many of the published ones are only upper bounds, and one is disputed. On the old cases, which are no test of the changes, it grew the metal in 19 of the 24 that did (RPBE in 4, and rev-vdW-DF2 in 2 if every adsorbate crowds every other), and wrongly in 3 of the 11 that didn't. It was off by 78 K (16%; +58 K) in 18 lowest reported temperatures of growth, against 47 K for guessing, and by 267 K (50%; +255 K) in 8 of decomposition, or 126 K (24%; +37 K) with graphite, against 86 K. Temperatures outside 50 to 650 °C count as those ends, and without graphite 9 of the 15 precursors didn't decompose below 650 °C. Most of the processes that grew the metal burn the ligands of Ru, Rh or Ir, and none confirms the model's growth from a chloride, or of a silicide or an aluminide. The model also missed our pass mark on published processes for Co, Cu, Ni, Pt, W and four nitrides, with no silicide or aluminide among them. They were listed beforehand, but the model was then changed after runs on closely related cycles, and a few weren't calculated. In rev-vdW-DF2 it grew the metal in 13 of 15 that did (7 if every adsorbate crowds every other, and 4 in RPBE), though two of those were only a Cu precursor's own decomposition. The count stayed at 13 until more of nitrogen's steps were added, which made it 14, but that came after these results had been seen, so the gain is no test. It grew the metal in just 2 of 12 more that had been set aside as poorer tests. It grew a conducting nitride in 2 of 10 that did, and only from 450 °C. Of 28 that gave an oxide, another nitride or nothing, it wrongly grew the conductor in 11 (4 with that crowding), and nothing in 14. With O₂ or O₃ as the only co-reactant, all 12 processes of Co, Cu, Ni and W really gave oxides, but it gave the metal in 7. It was off by a mean 122 K (23% of the absolute temperature; +89 K with its sign) in 11 lowest reported temperatures of growth, most of all on the nitrides, against 79 K for guessing their median. In 11 temperatures of decomposition, many only bounds and none on Cu or Ni, it was off by 264 K (51%; +264 K), or 135 K (26%; +84 K) with graphite, against 66 K. Those figures count as 650 °C the 2 that didn't grow below that, and the 7 that didn't decompose (1 with graphite)."], "members": [{"member": "NiAl(100)", "note": "With shared crowding, 773 K. Any metal from the precursor by itself grows at this compound face's rates, though it would soon cover the face, so such growth may be false. As the precursor lands, a ligand already lets go of much of its hold on the metal, so its binding includes that, and its first barriers aren't those of the whole molecule. Whether a search finds such a form is partly chance, and can make similar precursors' binding differ by over 2 eV. The precursor's carbon has no sink in the model's main runs, so any that stays shuts the face, and limits the growth by assumption. A lack of deposition by the precursor alone, or a window's upper end, is therefore no sign that it's stable. In the other limit, if its carbon can also become graphite with no barrier, which may be too easy, the precursor alone first goes on depositing at 450 °C in rev-vdW-DF2. Only bare C atoms and chains become graphite, so any other fragments can jam the face, and delay that by over 100 K.", "rev-vdW-DF2": 723.0, "r²SCAN+rVV10": 723.0, "optB88-vdW": 698.0, "RPBE": 698.0}, {"member": "NiAl(110)", "note": "No temperature can be given in RPBE. The precursor's carbon has no sink in the model's main runs, so any that stays shuts the face, and limits the growth by assumption. A lack of deposition by the precursor alone, or a window's upper end, is therefore no sign that it's stable. In the other limit, if its carbon can also become graphite with no barrier, which may be too easy, the precursor alone first goes on depositing at 400 °C in rev-vdW-DF2. Only bare C atoms and chains become graphite, so any other fragments can jam the face, and delay that by over 100 K.", "rev-vdW-DF2": 673.0, "r²SCAN+rVV10": 648.0, "optB88-vdW": 698.0}, {"member": "Ni₂Al₃(10-11)", "note": "With shared crowding, 798 K. Any metal from the precursor by itself grows at this compound face's rates, though it would soon cover the face, so such growth may be false. The precursor's carbon has no sink in the model's main runs, so any that stays shuts the face, and limits the growth by assumption. A lack of deposition by the precursor alone, or a window's upper end, is therefore no sign that it's stable. Only bare C atoms and chains become graphite, so any other fragments can jam the face, and delay that by over 100 K."}]}, {"quantity": "the width of the film's window of self-limited growth up to 400 °C, in K (25 for each temperature in it)", "methods_and_checks": ["Our own mean-field simulations of thermal ALD on one face of the film, every 25 °C from 50 to 650 °C, with rate constants from plane-wave DFT: rev-vdW-DF2's structures and vibrations, and each functional's single points. Doses are 10 Pa of the precursor for 2 s and 100 Pa of each co-reactant for 10 s. optB88-vdW is close kin to rev-vdW-DF2, and RPBE has no dispersion, which can give a molecule a false barrier to landing. The model has only the film's own surface and buries free carbon only where a quantity says so, so it can miss the decomposition that ends a real window. It assumes that by-products never return, so that an uphill cycle can run, that a dose of Si or B limits itself, and that just one layer of a compound film can react in a cycle, and mixes freely. It also assumes that H and a co-reactant's own species don't crowd the precursor's, though in DFT's layers they do. Many windows rest on that, so a note gives rev-vdW-DF2's value with shared crowding where it differs. Each cycle has its own list of steps, whose choice can change a carbon-bearing precursor's growth hundreds of times, and decide whether there is any. A full layer can jam, since a step's products need their whole size in it, which can give a false lack of growth. Growth can be very sensitive to those sizes: making one residue 7% smaller cut one cycle's a hundredfold, and giving fragments that differ only in H their own sizes, in place of one, moved some onsets by over 200 K, in several functionals alike. Growth counts as the film's where it's near its composition, the precursor doesn't go on depositing with its residues, and no one foreign solid stays favoured, with over one atom a nm² of its foreign elements on the face, through all the doses (in unlimited growth, the precursor's) of the last cycle, or of most of the last ones where they swing. One usually is after some dose, so a real film may be impure. Growth doesn't count as self-limited where a longer dose of the precursor, or of a co-reactant with Al or Zn, was found to raise the deposit steeply, to several layers. All four functionals put every checked deposition from a halide, a carbonyl or RuO4 too far uphill, by about half of its enthalpy's mean size, so a lack of growth, or etching, may be false even where they agree. This model missed our pass mark against published processes (70% of each outcome right, and temperatures within 50 K, better than guessing their median and 75% in order). So did an earlier version, whose cases guided its changes. It ran at its own doses, on flat faces, and is fitted to no case, but wasn't built blind to any. Growth counted, self-limited or not, at any temperature that the paper tried, unless one foreign solid stayed favoured. The figures are rev-vdW-DF2's. Its new cases are too few for a pass. Of 6 processes that grew the metal, it grew it in 3, but all of those are just old cases with one more dose. In 6 that grew an oxide or a nitride, it grew no metal, but nothing else either. For 7 precursors, its temperatures of decomposition were a mean 219 K from the published ones (42% of the absolute temperature; +162 K with its sign), or 120 K (23%; +40 K) if their carbon can become graphite, against 85 K for guessing their median. Many of the published ones are only upper bounds, and one is disputed. On the old cases, which are no test of the changes, it grew the metal in 19 of the 24 that did (RPBE in 4, and rev-vdW-DF2 in 2 if every adsorbate crowds every other), and wrongly in 3 of the 11 that didn't. It was off by 78 K (16%; +58 K) in 18 lowest reported temperatures of growth, against 47 K for guessing, and by 267 K (50%; +255 K) in 8 of decomposition, or 126 K (24%; +37 K) with graphite, against 86 K. Temperatures outside 50 to 650 °C count as those ends, and without graphite 9 of the 15 precursors didn't decompose below 650 °C. Most of the processes that grew the metal burn the ligands of Ru, Rh or Ir, and none confirms the model's growth from a chloride, or of a silicide or an aluminide. The model also missed our pass mark on published processes for Co, Cu, Ni, Pt, W and four nitrides, with no silicide or aluminide among them. They were listed beforehand, but the model was then changed after runs on closely related cycles, and a few weren't calculated. In rev-vdW-DF2 it grew the metal in 13 of 15 that did (7 if every adsorbate crowds every other, and 4 in RPBE), though two of those were only a Cu precursor's own decomposition. The count stayed at 13 until more of nitrogen's steps were added, which made it 14, but that came after these results had been seen, so the gain is no test. It grew the metal in just 2 of 12 more that had been set aside as poorer tests. It grew a conducting nitride in 2 of 10 that did, and only from 450 °C. Of 28 that gave an oxide, another nitride or nothing, it wrongly grew the conductor in 11 (4 with that crowding), and nothing in 14. With O₂ or O₃ as the only co-reactant, all 12 processes of Co, Cu, Ni and W really gave oxides, but it gave the metal in 7. It was off by a mean 122 K (23% of the absolute temperature; +89 K with its sign) in 11 lowest reported temperatures of growth, most of all on the nitrides, against 79 K for guessing their median. In 11 temperatures of decomposition, many only bounds and none on Cu or Ni, it was off by 264 K (51%; +264 K), or 135 K (26%; +84 K) with graphite, against 66 K. Those figures count as 650 °C the 2 that didn't grow below that, and the 7 that didn't decompose (1 with graphite)."], "members": [{"member": "NiAl(100)", "note": "Any metal from the precursor by itself grows at this compound face's rates, though it would soon cover the face, so such growth may be false. As the precursor lands, a ligand already lets go of much of its hold on the metal, so its binding includes that, and its first barriers aren't those of the whole molecule. Whether a search finds such a form is partly chance, and can make similar precursors' binding differ by over 2 eV. The precursor's carbon has no sink in the model's main runs, so any that stays shuts the face, and limits the growth by assumption. A lack of deposition by the precursor alone, or a window's upper end, is therefore no sign that it's stable. In the other limit, if its carbon can also become graphite with no barrier, which may be too easy, the precursor alone first goes on depositing at 450 °C in rev-vdW-DF2. Only bare C atoms and chains become graphite, so any other fragments can jam the face, and delay that by over 100 K.", "rev-vdW-DF2": 0.0, "r²SCAN+rVV10": 0.0, "optB88-vdW": 0.0, "RPBE": 0.0}, {"member": "NiAl(110)", "note": "With shared crowding, 50 K. The precursor's own deposition leaves 100 K of rev-vdW-DF2's window if its carbon can also become graphite with no barrier. At 350 °C rev-vdW-DF2 favours solid C after Ni(CH2CHCH2)Cp, by 0.77 eV an atom; and C after AlI3, by 0.74 eV an atom. The model keeps such atoms on top, for another dose to remove, so a real film may be less pure, or that solid. The precursor's carbon has no sink in the model's main runs, so any that stays shuts the face, and limits the growth by assumption. A lack of deposition by the precursor alone, or a window's upper end, is therefore no sign that it's stable. In the other limit, if its carbon can also become graphite with no barrier, which may be too easy, the precursor alone first goes on depositing at 400 °C in rev-vdW-DF2. Only bare C atoms and chains become graphite, so any other fragments can jam the face, and delay that by over 100 K.", "rev-vdW-DF2": 125.0, "r²SCAN+rVV10": 75.0, "optB88-vdW": 75.0, "RPBE": 0.0}, {"member": "Ni₂Al₃(10-11)", "note": "Any metal from the precursor by itself grows at this compound face's rates, though it would soon cover the face, so such growth may be false. The precursor's carbon has no sink in the model's main runs, so any that stays shuts the face, and limits the growth by assumption. A lack of deposition by the precursor alone, or a window's upper end, is therefore no sign that it's stable. Only bare C atoms and chains become graphite, so any other fragments can jam the face, and delay that by over 100 K.", "rev-vdW-DF2": 0.0, "r²SCAN+rVV10": 0.0, "optB88-vdW": 0.0, "RPBE": 0.0}], "agreement": {"margin": 25.0, "all methods but RPBE": {"on_each_member's_sign": {"agree": 1, "disagree": 0, "too_close_to_tell": 2}, "on_each_pair's_order": {"agree": 2, "disagree": 0, "too_close_to_tell": 1}}, "all methods": {"on_each_member's_sign": {"agree": 0, "disagree": 0, "too_close_to_tell": 3}, "on_each_pair's_order": {"agree": 0, "disagree": 0, "too_close_to_tell": 3}}, "r²SCAN+rVV10 against rev-vdW-DF2": {"on_each_member's_sign": {"agree": 1, "disagree": 0, "too_close_to_tell": 2}, "on_each_pair's_order": {"agree": 2, "disagree": 0, "too_close_to_tell": 1}, "mean_difference": -16.7, "mean_absolute_difference_as_percent_of_the_mean_size": 40.0, "mean_absolute_difference_in_changes_between_members_as_percent_of_their_mean_size": 40.0}, "optB88-vdW against rev-vdW-DF2": {"on_each_member's_sign": {"agree": 1, "disagree": 0, "too_close_to_tell": 2}, "on_each_pair's_order": {"agree": 2, "disagree": 0, "too_close_to_tell": 1}, "mean_difference": -16.7, "mean_absolute_difference_as_percent_of_the_mean_size": 40.0, "mean_absolute_difference_in_changes_between_members_as_percent_of_their_mean_size": 40.0}, "RPBE against rev-vdW-DF2": {"on_each_member's_sign": {"agree": 0, "disagree": 0, "too_close_to_tell": 3}, "on_each_pair's_order": {"agree": 0, "disagree": 0, "too_close_to_tell": 3}, "mean_difference": -41.7, "mean_absolute_difference_as_percent_of_the_mean_size": 100.0, "mean_absolute_difference_in_changes_between_members_as_percent_of_their_mean_size": 100.0}}}]}